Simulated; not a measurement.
{"property": "nucleation of a metal on a surface: a small cluster, flat against heaped", "metal": "Cu", "atoms": 2, "substrate": "bare wurtzite ZnO(10-10)", "series": ["Cu clusters on bare wurtzite ZnO(10-10), by the number of atoms", "Clusters of 2 atoms on bare wurtzite ZnO(10-10), by the metal", "Clusters of 2 Cu atoms, by the substrate"], "slab": "The slab was cut from the bulk crystal, with 4 bilayers, of which the lowest 2 are held. Its back is bare and relaxed. Its cell has 128 atoms.", "method": "Plane-wave PAW DFT, with a dipole correction, a 2×2 k-mesh shifted off Γ and 0.03 eV of Gaussian smearing, from which the energies are extrapolated to none. r²SCAN+rVV10 (cutoff 570 eV) chose the structures. PBEsol (510 eV) and rev-vdW-DF2 (510 eV) relaxed those again wherever they give a value, with no wider search. All are on r²SCAN+rVV10's lattice. HSE06+D3(BJ) (510 eV) gives single points on r²SCAN+rVV10's structures. In the DFT code each final energy had a search for lower electronic states with collinear spins, which doesn't try every magnetic order. There is no spin–orbit, zero-point or thermal term, and no vibrations were calculated. The free atom is in each method's lowest state, which needn't be the real atom's.", "search": "The learned potentials PET-MAD-S v1.6.0 and PET-OMat-S v1.0.0 (with D3) and a third one relaxed 350 random, grown and altered starts, and any that split or came within 4.3 Å of its periodic image was dropped. r²SCAN+rVV10 at 450 eV on a 1×1 k-mesh shifted off Γ began to relax 10 of their low structures, and went on with 5, of which 2 had the full settings. A potential also chose some of the relaxations' steps, but every structure here ends on DFT's own forces (at most 0.06 eV/Å, or 0.08 in the other relaxed methods).", "definitions": "A cluster is heaped if an atom sits on top of others, or stands over 1.2 Å above one and clearly further from the slab, so an upright one counts. Any other is called flat, and can be tilted, puckered or even three-dimensional. Either may be a saddle. One under which a bond of the slab has parted counts apart, as reacted. Reactions, alloying and defects weren't searched for. But for their difference, the energies are of the lower of flat and heaped, and a positive binding is a gain.", "known_errors": "This method missed our own marks against measurements. In r²SCAN+rVV10, dimers' binding on metals had a median error of 47% (0.09 eV; always guessing the measured median gives 34%), too strong in 6 of 14, with the right sign in 10 of 11 changes over 0.1 eV. Lone atoms' binding, nearly all on metals, had a median error of 26% (0.53 eV; always guessing the measured median gives 15%), too strong in 21 of 26, with the right sign in 48 of 62 changes over 0.1 eV. Whether the flat cluster of six is the lower gave the observed wetting in 50 of 59 pairs, and wrongly said 'wets' in 9 and 'does not wet' in 0, while guessing that metals alone are wetted gets 50. No nitride, silica or passivated face was among these. A search of twice the effort from another seed, on 25 random pairs of this sort, ended over 0.1 eV lower for 8 of 129 structures and as much higher for 1 (by at most 1.2 eV, or 11% of that one's binding against free atoms). It found 6 forms that the first hadn't, and missed 3. With a denser mesh (and a metal one layer thicker) or a wider sheet, the binding per atom of 12 clusters of four against free atoms moved by at most 0.09 eV (2%). Heaped less flat moved by at most 0.11 eV (10% of its mean size), but for one case whose new search missed the lowest heap, by 2.0 eV.", "energies_eV": {"binding per atom, against lone adatoms": {"r²SCAN+rVV10": 0.56, "PBEsol": 0.66, "rev-vdW-DF2": 0.59, "HSE06+D3(BJ)": 0.58}, "binding of the last atom, against a lone adatom": {"r²SCAN+rVV10": 1.13, "PBEsol": 1.32, "rev-vdW-DF2": 1.17, "HSE06+D3(BJ)": 1.17}, "energy per atom over the bulk metal": {"r²SCAN+rVV10": 1.47, "PBEsol": 1.49, "rev-vdW-DF2": 1.22}, "binding per atom, against free atoms": {"r²SCAN+rVV10": 2.67, "PBEsol": 2.59, "rev-vdW-DF2": 2.38, "HSE06+D3(BJ)": 2.25}}, "agreement_on_the_sign": {"binding per atom, against lone adatoms": "all 4 methods agree"}, "forms_not_found": {"heaped": "Of the heaped structures that r²SCAN+rVV10 followed, 2 became flat."}, "structures_in_r²SCAN+rVV10": {"surface_cell_ang": [[12.9, 0.0], [0.0, 10.39]], "flat": {"shape": "a line", "raised_atoms": 0, "distances_between_neighbours_ang": [2.29], "each_atom's_nearest_in_the_slab_ang": ["Zn 2.45, Zn 2.54", "O 1.91"], "heights_over_the_clean_slab's_highest_atom_but_H_ang": [1.9, 1.31], "largest_move_of_a_slab_atom_but_H_ang": 0.36, "bader_charge_e": 0.3, "atoms'_Hirshfeld_moments_muB": [0.0, 0.0], "moment_of_the_cell_muB": 0.0, "highest_filled_and_lowest_empty_level_on_the_mesh_from_the_vacuum_eV": [-5.44, -3.82], "binding_within_the_cluster_lifted_off_and_frozen_eV": 2.21, "binding_of_that_frozen_cluster_to_the_slab_eV": 3.13, "distance_to_its_periodic_image_ang": 8.4, "atoms_from_its_middle_ang": ["Cu -0.44 1.01 0.30", "Cu 0.44 -1.01 -0.30"], "nearest_slab_atoms_ang": ["O 1.09 -2.33 -1.52", "Zn 1.08 0.95 -1.62", "Zn -1.96 0.93 -1.74", "Zn -0.53 -1.70 -2.59", "O -0.45 0.23 -2.74", "O -2.05 2.80 -1.55", "O 1.13 2.84 -1.62", "O -2.05 -2.34 -1.61", "Zn 2.75 -1.69 -2.41"]}}, "states_in_HSE06+D3(BJ)": {"flat": {"moment_of_the_cell_muB": 0.0, "highest_filled_and_lowest_empty_level_on_the_mesh_from_the_vacuum_eV": [-5.79, -3.31]}, "clean slab": {"band_edges_from_the_vacuum_on_a_2x2_mesh_through_Gamma_eV": [-6.7, -4.17]}}, "lone_adatom": {"binding_against_the_free_atom_eV": {"r²SCAN+rVV10": 2.1, "PBEsol": 1.92, "rev-vdW-DF2": 1.79, "HSE06+D3(BJ)": 1.67}, "in_r²SCAN+rVV10": {"each_atom's_nearest_in_the_slab_ang": ["O 1.87"], "heights_over_the_clean_slab's_highest_atom_but_H_ang": [1.38], "largest_move_of_a_slab_atom_but_H_ang": 0.44, "bader_charge_e": 0.24, "atoms'_Hirshfeld_moments_muB": [0.6], "moment_of_the_cell_muB": 1.0, "highest_filled_and_lowest_empty_level_on_the_mesh_from_the_vacuum_eV": [-5.1, -4.19]}}, "free_atom's_unpaired_electrons": {"r²SCAN+rVV10": 1.0, "PBEsol": 1.0, "rev-vdW-DF2": 1.0, "HSE06+D3(BJ)": 1.0}, "bulk_metal_cohesive_energy_eV": {"r²SCAN+rVV10": 4.14, "PBEsol": 4.08, "rev-vdW-DF2": 3.6}, "clean_slab_in_r²SCAN+rVV10": {"band_edges_from_the_vacuum_on_a_2x2_mesh_through_Gamma_eV": [-5.91, -4.65]}, "run_times": ["relaxations with a learned potential, and not DFT, 5 runs (129 to 130 atoms): 1 to 14 s each on one shared H100.", "search for a cluster's structures on the learned potential PET-MAD-S v1.6.0, 2 runs (129 to 130 atoms): 380 to 496 s each on 8 vCPUs (AMD EPYC).", "search for a cluster's structures on the learned potential PET-OMat-S v1.0.0, 2 runs (129 to 130 atoms): 199 to 517 s each on 8 vCPUs (AMD EPYC).", "r²SCAN+rVV10 points of a first look at a cluster, in the DFT code, 7 runs (129 to 130 atoms): 138 to 294 s each on 8 vCPUs (AMD EPYC, Intel Xeon).", "r²SCAN+rVV10 points of a first look at a cluster (first steps chosen on PET-MAD-S v1.6.0, corrected to them), in the DFT code, 2 runs (129 to 130 atoms): 161 to 164 s each on 8 vCPUs (AMD EPYC).", "r²SCAN+rVV10 points of a first look at a cluster (first steps chosen on PET-OMat-S v1.0.0, corrected to them), in the DFT code, 9 runs (129 to 130 atoms): 124 to 261 s each on 8 vCPUs (AMD EPYC, Intel Xeon).", "r²SCAN+rVV10 points that relax a cluster (first steps chosen on PET-OMat-S v1.0.0, corrected to them), in the DFT code, 3 runs (129 to 130 atoms): 100 to 221 s each on 8 vCPUs (AMD EPYC).", "r²SCAN+rVV10 points that relax a cluster, in the DFT code, 2 runs (130 atoms): 73 to 89 s each on 8 vCPUs (AMD EPYC).", "r²SCAN+rVV10 points that relax a cluster, with the search for lower states (first steps chosen on PET-MAD-S v1.6.0, corrected to them), in the DFT code (130 atoms): 346 s on 16 vCPUs (AMD EPYC).", "r²SCAN+rVV10 points that relax a cluster, with the search for lower states (first steps chosen on PET-OMat-S v1.0.0, corrected to them), in the DFT code, 2 runs (129 to 130 atoms): 501 to 659 s each on 16 vCPUs (Intel Xeon).", "PBEsol points that relax a cluster, with the search for lower states (first steps chosen on PET-MAD-S v1.6.0, corrected to them), in the DFT code (130 atoms): 288 s on 16 vCPUs (Intel Xeon).", "rev-vdW-DF2 points that relax a cluster, with the search for lower states (first steps chosen on PET-MAD-S v1.6.0, corrected to them), in the DFT code (130 atoms): 398 s on 16 vCPUs (Intel Xeon).", "HSE06+D3(BJ) single point of a cluster on its slab, with the search for lower states, in the DFT code, 2 runs (129 to 130 atoms): 56 to 66 s each on one H200.", "r²SCAN+rVV10 single points of a cluster lifted off its slab, with the search for lower states, in the DFT code (2 atoms): 83 s on 8 vCPUs (Intel Xeon).", "r²SCAN+rVV10 relaxation of a clean slab (128 atoms): 218 s on 16 vCPUs (AMD EPYC).", "test of whether clusters break a slab's bonds, on the learned potential PET-MAD-S v1.6.0 (132 atoms): 147 s on 4 vCPUs (AMD EPYC).", "test of whether clusters break a slab's bonds, on the learned potential PET-OMat-S v1.0.0 (132 atoms): 94 s on 4 vCPUs (Intel Xeon).", "drawing of a cluster's random starts, 14 runs (129 to 134 atoms): 2 to 3 s each on 4 vCPUs (AMD EPYC).", "PBEsol relaxation of a clean slab, 2 runs (128 atoms): 20 to 244 s each on 16 vCPUs (AMD EPYC).", "PBEsol points that relax a cluster, with the search for lower states (first steps chosen on PET-OMat-S v1.0.0, corrected to them), in the DFT code (129 atoms): 208 s on 16 vCPUs (AMD EPYC).", "rev-vdW-DF2 relaxation of a clean slab, 2 runs (128 atoms): 34 to 273 s each on 16 vCPUs (AMD EPYC).", "rev-vdW-DF2 points that relax a cluster, with the search for lower states (first steps chosen on PET-OMat-S v1.0.0, corrected to them), in the DFT code (129 atoms): 233 s on 16 vCPUs (AMD EPYC).", "r²SCAN+rVV10 single point of a clean slab, with the search for lower states, in the DFT code (128 atoms): 152 s on 16 vCPUs (AMD EPYC).", "r²SCAN+rVV10 states of a free atom in the DFT code (1 atoms): 40 s on 8 vCPUs (AMD EPYC).", "r²SCAN+rVV10 relaxation of a bulk metal in the DFT code (1 atoms): 10 s on 8 vCPUs (AMD EPYC).", "r²SCAN+rVV10 single point of a clean slab, for its band edges, in the DFT code (128 atoms): 11 s on one H200.", "PBEsol single point of a clean slab, with the search for lower states, in the DFT code (128 atoms): 90 s on 16 vCPUs (AMD EPYC).", "PBEsol states of a free atom in the DFT code (1 atoms): 11 s on 8 vCPUs (AMD EPYC).", "PBEsol relaxation of a bulk metal in the DFT code (1 atoms): 8 s on 8 vCPUs (AMD EPYC).", "rev-vdW-DF2 single point of a clean slab, with the search for lower states, in the DFT code (128 atoms): 140 s on 16 vCPUs (AMD EPYC).", "rev-vdW-DF2 states of a free atom in the DFT code (1 atoms): 20 s on 8 vCPUs (AMD EPYC).", "rev-vdW-DF2 relaxation of a bulk metal in the DFT code (1 atoms): 8 s on 8 vCPUs (AMD EPYC).", "HSE06+D3(BJ) single point of a clean slab, with the search for lower states, in the DFT code (128 atoms): 55 s on one H200.", "HSE06+D3(BJ) states of a free atom in the DFT code (1 atoms): 29 s on 8 vCPUs (AMD EPYC).", "HSE06+D3(BJ) single point of a clean slab, for its band edges, in the DFT code (128 atoms): 12 s on one H200."]}